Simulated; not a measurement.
{"reaction": "ZnCl2 + SiH3 → ZnCl + SiH3Cl", "what": "Abstraction in the gas: SiH3 takes Cl from Zn.", "about": "One reaction of two uncharged molecules in the gas. The first is a precursor for atomic layer or chemical vapour deposition, a fragment of one or the product of its earlier exchanges, and the other a co-reactant, etchant, by-product or radical that it may meet. Such reactions run where doses overlap, and are only analogues of those on a surface. The reaction was listed by rule, so the same pair may react faster in another way, and its molecules may never have been made. Each is taken as a monomer, though some, such as BH3 and many of Al's, dimerise. Formulas show which atoms are joined, and no multiple bonds.", "method": {"program": "PySCF 2.15.1, in Gaussian basis sets with density fitting. Elements beyond Kr have scalar-relativistic core potentials, and lighter ones no relativity.", "search": "The learned potential OrbMol-v2 searched each molecule's shapes, conformers and spins. It sought the path from random guesses with the bonds half made, and by drawing the free molecules together, and followed each saddle down on both sides. Isomers of one complex are taken to interconvert freely.", "structures": "The lowest few forms of each molecule and the lowest path's saddles were relaxed in ωB97X-D3(BJ), in def2-TZVP with def2-SVP on C and H. So were that path's intermediates, and the reactants' complex and the deepest one where the potential binds them by over 34 kJ/mol, in one whole spin. That functional also gave the harmonic vibrations (by finite differences), the dipoles, the Mayer bond orders and the Hirshfeld charges, whose free atoms are spherical, spin-restricted Hartree–Fock ones.", "energies": "Single points on those structures in def2-TZVPD, with no counterpoise correction. ωB97M-V is the main method, and each molecule has the spin that is lowest in it. Open shells are unrestricted, and so is a singlet saddle, pair's complex or molecule with a partly filled d shell, where ωB97X-D3(BJ) finds that lower. Those states were tested for stability only in that functional, from which the others start. The d⁰ molecules of Cr, Ru and Os were tested too, unless a doubt says otherwise, but are taken as open shells only where all four functionals prefer that by 8 kJ/mol or more, since exact exchange favours it. Other singlet molecules are restricted and untested. r²SCAN has no exact exchange, and usually puts barriers too low. Spin–orbit coupling is left out, but for the levels of free O, OH and halogen atoms, which are from separate first-order PBE0 runs in our DFT code.", "CCSD(T)": "On restricted Hartree–Fock orbitals with a frozen core, in def2-TZVPP, plus MP2's change on going to def2-QZVPP. It isn't extrapolated to a complete basis. Transition metals' outer s and p shells, and the d shells of Ga to Br and In to I, are correlated in these valence bases with no counterpoise correction, which overbinds their saddles and complexes (by up to 26 kJ/mol, or 39%, in a few tests in MP2).", "thermal_terms": "Ideal gases at 1 bar, of rigid rotors with unscaled harmonic vibrations, each in one conformer. The entropy of modes under about 100 cm⁻¹ is damped by Grimme's formula. All the methods share these terms.", "rates": "Transition-state theory from the free reactants over each saddle, with Eckart's tunnelling. That is in series with their meeting, as hard spheres 5 Å across, and with the products' parting, by detailed balance with such a meeting (or for a single product, with its falling apart at kT/h). They're forward rates, in the limit of high pressure, with any complex in a steady state. An error of 10 kJ/mol changes one eightfold at 300 °C. The shared entropies' error can be tenfold too, and isn't in the spread."}, "known_errors": ["Against measurements on small molecules, ωB97M-V missed three of our five marks. Its reaction enthalpies are off by 7 kJ/mol on average (8%) in 27 cases with no transition metal, which passed, and by 20 (24%) in 14 with one, which missed. Its 16 rates of abstraction are off threefold on average, which passed. Its 12 other rates are off twentyfold, and their changes between like cases by 106%, which missed. The worst are its only two of transition metals: Ti(NMe2)4 with NH3 is ten million times too slow, for no known reason, and Fe(CO)4 with H2, which changes spin, 20,000 times too fast. Its 20 activation energies are off by 7 kJ/mol (42%), which missed. In that order CCSD(T), which lacks that Ti case, is off by 6%, 16%, elevenfold, eightfold and 21%. Four more cases have no calculated rate. Nearly all the rates are of silanes and germanes, and none is of Mo, W, Ru, Rh or Ir, nor of an exchange between centres, a silylation, an addition to an oxo or a transfer of O.", "In 47 random cases with a rate, most of them small, a separate search from other random starts gave one over ten times higher in 1 (2%), by 300,000 times, and over ten times lower in 2.", "DFT refines only the potential's lowest saddle for a stage, unless that fails. "], "molecules": {"ZnCl2": {"spin": "singlet", "reacting_bonds": ["Zn–Cl 2.08 Å, order 1.10"], "charges_e": ["Zn +0.56"], "dipole_D": 0.03, "symmetry_number": 2}, "SiH3": {"spin": "doublet", "dipole_D": 0.01, "symmetry_number": 3}, "ZnCl": {"spin": "doublet", "charges_e": ["Zn +0.33"], "dipole_D": 2.84, "symmetry_number": 1}, "SiH3Cl": {"spin": "singlet", "reacting_bonds": ["Si–Cl 2.05 Å, order 1.13"], "charges_e": ["Si +0.34"], "dipole_D": 1.34, "symmetry_number": 3}}, "reaction_enthalpy_at_298_K_kJ_mol": {"ωB97M-V": -33.6, "PW6B95-D3(BJ)": -33.6, "PBE0-D3(BJ)": -28.3, "r²SCAN-D4": -21.9, "CCSD(T)": -13.4, "range": "20.2 kJ/mol, 77% of their mean size", "signs": "agree"}, "of_which_zero_point_kJ_mol": 9.1, "reaction_entropy_at_298_K_J_mol_K": 3.9, "ωB97M-V_reaction_free_energy_at_1_bar_kJ_mol": {"100 °C": -35.2, "200 °C": -35.8, "300 °C": -36.3, "400 °C": -36.8}, "paths": [{"whole_spin": "doublet", "tries": 312, "path": "The lowest found. A lower one may exist.", "stages": [{"saddle_between": "the reactants' complex and the products' complex, by descents in DFT", "imaginary_mode_cm-1": "193i", "enthalpy_over_the_free_reactants_at_298_K_kJ_mol": {"ωB97M-V": 5.5, "PW6B95-D3(BJ)": -3.4, "PBE0-D3(BJ)": -3.0, "r²SCAN-D4": -3.0, "CCSD(T)": 16.0, "range": "19.4 kJ/mol, of values near zero", "signs": "differ"}, "of_which_zero_point_kJ_mol": 7.7, "entropy_at_298_K_J_mol_K": -122.3, "parting": ["Zn–Cl 2.39 Å, order 0.49"], "forming": ["Si–Cl 2.32 Å, order 0.67"], "other_bonds_between_the_two": ["Zn–Si 2.58 Å, order 0.55"], "charge_on_the_first_reactants_atoms_e": -0.02, "spin_on_them": 0.62, "structure_Å": "Zn 0.00 0.00 0.00; Cl -1.80 0.28 -1.08; Cl 1.70 -1.67 -0.12; Si 2.13 -0.01 1.45; H 1.43 -0.36 2.70; H 3.54 -0.48 1.52; H 2.24 1.46 1.24"}], "lowest_complexes_found": [{"what": "the reactants' complex", "enthalpy_over_the_free_reactants_at_298_K_kJ_mol": {"ωB97M-V": -27.0, "PW6B95-D3(BJ)": -34.8, "PBE0-D3(BJ)": -35.9, "r²SCAN-D4": -39.5, "range": "12.5 kJ/mol, 36% of their mean size", "signs": "agree"}, "entropy_at_298_K_J_mol_K": -101.6, "parting": ["Zn–Cl 2.13 Å, order 1.02"], "forming": ["Si–Cl 3.47 Å, order 0.05"], "other_bonds_between_the_two": ["Zn–Si 2.67 Å, order 0.39"], "charge_on_the_first_reactants_atoms_e": -0.12, "spin_on_them": 0.35}]}], "rates": {"°C": [100, 200, 300, 400], "log10_rate_constant_cm3_per_molecule_and_s": {"ωB97M-V": [-13.6, -13.3, -13.1, -12.9], "PW6B95-D3(BJ)": [-12.4, -12.3, -12.3, -12.2], "PBE0-D3(BJ)": [-12.4, -12.4, -12.3, -12.3], "r²SCAN-D4": [-12.4, -12.4, -12.3, -12.2], "CCSD(T)": [-15.1, -14.5, -14.0, -13.7], "range": [2.7, 2.2, 1.7, 1.5]}, "ωB97M-V_log10_chance_per_collision": [-4.2, -4.0, -3.8, -3.7], "ωB97M-V_limited_at_300_°C_by": "a saddle", "ωB97M-V_tunnelling_factor_at_the_highest_saddle": [1.0, 1.0, 1.0, 1.0]}, "run_times": ["search over shapes, conformers and spins, with the learned potential OrbMol-v2, 4 runs (2 to 5 atoms): 11 to 12 s each on 4 vCPUs (AMD EPYC, Intel Xeon).", "ωB97X-D3(BJ) relaxations and vibrations, and single points in four functionals, in PySCF, 4 runs (2 to 5 atoms): 22 to 63 s each on 4 vCPUs (AMD EPYC, Intel Xeon).", "search for a reaction's path, with the learned potential OrbMol-v2, 2 runs (7 atoms): 133 to 330 s each on 16 vCPUs (AMD EPYC).", "ωB97X-D3(BJ) saddle search and vibrations, and single points in four functionals, in PySCF (7 atoms): 605 s on 8 vCPUs (AMD EPYC).", "ωB97X-D3(BJ) relaxation of a complex, its vibrations, and single points in four functionals, in PySCF (7 atoms): 427 s on 8 vCPUs (Intel Xeon).", "CCSD(T) in a triple-zeta basis, and MP2 in that and a quadruple-zeta one, in PySCF (7 atoms): 1,467 s on 16 vCPUs (AMD EPYC).", "CCSD(T) in a triple-zeta basis, and MP2 in that and a quadruple-zeta one, in PySCF, 4 runs (2 to 5 atoms): 16 to 324 s each on 4 vCPUs (AMD EPYC, Intel Xeon)."]}